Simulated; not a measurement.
{"formula": "Sc4BiP3", "space_group": "P6_3/mmc", "property": "Bader charges", "method": {"name": "r²SCAN, with Bader's analysis of the density", "program": "our DFT code", "known_error": "In our tests on over 100 crystals, our DFT code's and VASP's mean charges of an element differed by 0.01 e in the median, and by about 0.3 e at most, in perchlorates, where our DFT code's match a calculation with all the electrons."}, "notes": ["Sites are numbered by element in the order of the structure's list, and are given only where an element's atoms differ by 0.05 e or more.", "A Bader charge is not an oxidation state: in a salt it's usually smaller, and in an alloy it also counts how the atoms share the space.", "Our own script averages the atoms' charges, and gives any maximum of the density on a bond between two like atoms of a non-metal or metalloid to those atoms.", "Electrons between the atoms, as in an electride, count as an atom's unless the density has a maximum there.", "The values leave out spin–orbit coupling."], "values": {"mean_charges_e": {"Sc": 1.66, "Bi": -1.22, "P": -1.8}, "charges_of_unlike_sites_e": {"Sc1": 1.61, "Sc2": 1.7}, "mean_basin_volumes_Å3": {"Sc": 11.1, "Bi": 36.9, "P": 27.8}}, "structure": {"cell": {"a": 3.81, "c": 26.196}, "sites": [["Sc", "4e", 0, 0, 0.1696], ["Sc", "4f", "1/3", "2/3", 0.0567], ["Bi", "2c", "1/3", "2/3", 0.25], ["P", "2a", 0, 0, 0], ["P", "4f", "1/3", "2/3", 0.6167]], "relaxed_in": "r²SCAN", "starting_structure": "a guess, made by putting other elements into another crystal's structure, and relaxing or resizing it with learned potentials"}, "ground_state": {"method": "r²SCAN", "program": "our DFT code", "energy_above_hull_meV_per_atom": 0, "magnetic_order": "none"}, "run_times": {"this_property": ["Our DFT code, r²SCAN single point with Bader charges (16 atoms, 338 k-points): 35 s on 4 vCPUs (AMD EPYC)."]}}